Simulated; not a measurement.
{"series": "Adsorption of the methylaluminium chlorides on bare α-Al₂O₃(1-102)", "what_changes": "the number of Cl", "about": "These values are gathered from the members' own records, and the series may have further members that aren't given here. A pair of members is compared in the methods that have both. The methods disagree on it if two put it in opposite orders, each by more than any stated margin, and it's otherwise too close to tell if one is within that margin. Signs are counted likewise. A percentage is null where the mean size is within the margin. Agreement between methods doesn't show that they're right.", "quantities": [{"quantity": "adsorption energy, in eV", "methods_and_checks": ["Plane-wave PAW DFT, with one adsorbate in a periodic slab's cell. A learned potential proposed the poses, r²SCAN+rVV10 relaxed the best, and the other functionals took its lowest structure, which they relaxed again on metals and left as it was elsewhere, so another form may be lower in them. Each value is for the lowest structure found in which the adsorbate stays whole, counted from the clean slab and the free adsorbate, and is negative for binding. A member that reacted in every start, or in effect in its lowest structure, is missing. Reactions weren't searched for and no barrier was calculated, so a member with no remark on a lower product may be only metastable too. Members can also differ in their cell, as each one's coverage shows, and unlike surfaces in their slab's thickness and in how fully they're ended."], "members": [{"member": "AlMe3", "note": "0.8 per nm²; Al bonded to the surface's O at 1.80 Å; counted from the monomer, though its vapour can be largely dimers; its class is unchecked against measurements", "r²SCAN+rVV10": -2.65, "rev-vdW-DF2": -2.27, "RPBE-D3": -2.2, "HSE06-D3": -2.78, "ωB97M-V": -2.65}, {"member": "AlMe2Cl", "note": "0.8 per nm²; Al bonded to the surface's O at 1.91 Å; counted from the monomer, though its vapour can be largely dimers; its class is unchecked against measurements", "r²SCAN+rVV10": -3.08, "rev-vdW-DF2": -2.68, "RPBE-D3": -2.59, "HSE06-D3": -3.26, "ωB97M-V": -3.11}, {"member": "AlCl3", "note": "0.8 per nm²; Al bonded to the surface's O at 1.84 Å; counted from the monomer, though its vapour can be largely dimers; its class is unchecked against measurements", "r²SCAN+rVV10": -3.64, "rev-vdW-DF2": -3.24, "RPBE-D3": -3.02, "HSE06-D3": -3.92, "ωB97M-V": -3.72}], "agreement": {"margin": 0.05, "all methods": {"on_each_member's_sign": {"agree": 3, "disagree": 0}, "on_each_pair's_order": {"agree": 3, "disagree": 0}}, "rev-vdW-DF2 against r²SCAN+rVV10": {"on_each_member's_sign": {"agree": 3, "disagree": 0}, "on_each_pair's_order": {"agree": 3, "disagree": 0}, "mean_difference": 0.393, "mean_absolute_difference_as_percent_of_the_mean_size": 12.6, "mean_absolute_difference_in_changes_between_members_as_percent_of_their_mean_size": 2.0}, "RPBE-D3 against r²SCAN+rVV10": {"on_each_member's_sign": {"agree": 3, "disagree": 0}, "on_each_pair's_order": {"agree": 3, "disagree": 0}, "mean_difference": 0.52, "mean_absolute_difference_as_percent_of_the_mean_size": 16.6, "mean_absolute_difference_in_changes_between_members_as_percent_of_their_mean_size": 17.2}, "HSE06-D3 against r²SCAN+rVV10": {"on_each_member's_sign": {"agree": 3, "disagree": 0}, "on_each_pair's_order": {"agree": 3, "disagree": 0}, "mean_difference": -0.197, "mean_absolute_difference_as_percent_of_the_mean_size": 6.3, "mean_absolute_difference_in_changes_between_members_as_percent_of_their_mean_size": 15.2}, "ωB97M-V against r²SCAN+rVV10": {"on_each_member's_sign": {"agree": 3, "disagree": 0}, "on_each_pair's_order": {"agree": 3, "disagree": 0}, "mean_difference": -0.0367, "mean_absolute_difference_as_percent_of_the_mean_size": 1.2, "mean_absolute_difference_in_changes_between_members_as_percent_of_their_mean_size": 8.1}}}]}